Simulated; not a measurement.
{"property": "segregation of a dopant, solute or vacancy to a planar fault", "host": "C", "host_structure": "diamond-cubic", "fault": "intrinsic stacking fault on (1 1 1)", "guest": "interstitial He, neutral", "series": ["Interstitials at the intrinsic stacking fault on (1 1 1) in diamond-cubic C"], "definition": "A segregation energy is that of the cell with the guest at a site, less that with it at the reference, 9.5 Å from the fault's middle. A negative one means that the fault binds the guest. The record is for this charge alone, which needn't be the stable one.", "method": "r²SCAN in VASP 6.6.1, with plane waves and PAW, in a fixed periodic cell of 264 sites, in which the faults lie 23 Å apart and the guest 8.7 Å from its images. The learned potential PET-MAD, which knows no charge, relaxed 24 starts, in the empty spheres and bonds near the fault and far from it. r²SCAN relaxed every atom from 6 starts, among them the potential's lowest forms, shaken and without symmetry. It took the PAW files C and He, and our own optimiser moved the atoms. Any Bader charges are critic2's, on VASP's grid, and any moments are within the PAW spheres. The plane waves had a cutoff of 520 eV, with Gaussian smearing of 0.01 eV, and energies are taken to zero width. The k-mesh was 3×3×1, shifted off Γ. Each final structure was run with and without spin, unless it had closed shells and a gap of over 0.4 eV, and the lower state kept. HSE06 and PBEsol repeated the main sites as single points on r²SCAN's structures, at 520 and 520 eV. The structures were scaled by 0.998 for PBEsol, which brings the pure host to that functional's own volume. HSE06 began from r²SCAN's spin, at the one k-point (¼, ¼, ¼) and with a coarser grid for the orbitals, and its energies add r²SCAN's change from those to its own mesh and grid. There is no spin–orbit coupling, and no vibration or temperature. Neighbours are listed out to 1.88 Å, or to 1.22 times the nearest one's distance if that is more. The clean fault's and the perfect crystal's values are from smaller cells, with their own meshes and cutoffs.", "known_errors": "No segregation energy has been checked against a measurement. Wider or longer cells moved ten guests' energies by 0.003 eV (3%) on average, and at most by 0.019. A search with about three times the starts, and harder shakes, changed one of 32 cases drawn at random by over 0.01 eV: an interstitial H, by 0.08. None of those guests had a lone pair. Any checks and tests that are quoted were made in another program, our DFT code, on like cells. On 33 cases in semiconductors, the two programs' segregation energies differed on average by 0.005 eV (2%) in r²SCAN and 0.004 (2%) in HSE06, and at most by 0.04 of 1.5 eV.", "segregation_energy_on_the_lowest_site_found_in_the_fault's_own_layers_eV": {"r2SCAN": -1.46, "HSE06": -1.432, "PBEsol": -1.398}, "agreement": "The methods agree on the sign. They span 0.062, or 4% of their mean size.", "sites": [{"height_ang": -1.04, "segregation_energy_eV": {"r2SCAN": -1.46, "HSE06": -1.432, "PBEsol": -1.398}, "r2SCAN": {"neighbours_ang": "6 C at 1.699, 6 C at 1.970", "bader_charge_e": -0.1, "gap_on_a_mesh_that_misses_the_band_edges_eV": 4.6}}, {"height_ang": 3.37, "segregation_energy_eV": {"r2SCAN": 0.015}, "r2SCAN": {"neighbours_ang": "3 C at 1.599, 1 C at 1.604, 6 C at 1.821", "bader_charge_e": -0.1, "gap_on_a_mesh_that_misses_the_band_edges_eV": 4.6}}, {"height_ang": -9.02, "segregation_energy_eV": {"r2SCAN": 0.0}, "r2SCAN": {"neighbours_ang": "4 C at 1.599, 6 C at 1.821", "bader_charge_e": -0.1, "gap_on_a_mesh_that_misses_the_band_edges_eV": 4.59}}, {"height_ang": -9.54, "role": "the reference", "stands_at_eV": 0.0, "r2SCAN": {"neighbours_ang": "4 C at 1.599, 6 C at 1.821", "bader_charge_e": -0.1, "gap_on_a_mesh_that_misses_the_band_edges_eV": 4.59}}], "relaxation_volume_at_the_reference_from_the_cell's_pressure_r2SCAN_ang3": 4.2, "clean_fault_r2SCAN": {"energy_mJ_per_m2": 287, "expansion_along_the_normal_ang": 0.058, "volume_for_each_site_ang3": 5.66}, "perfect_crystal_r2SCAN": {"space_group": "Fd-3m (227)", "unstrained_cell_to_which_the_indices_refer": {"a_ang": 3.561, "b_ang": 3.561, "c_ang": 3.561, "alpha": 90.0, "beta": 90.0, "gamma": 90.0}, "bulk_modulus_at_fixed_shape_and_sites_GPa": 452, "unstrained_gap_on_its_own_denser_mesh_eV": 4.36}, "structures_r2SCAN": {"about": "The atoms are those nearest the guest, in Å from it, with z along the fault's normal.", "cell_ang": [[7.554, -4.361, 0.0], [0.0, 8.722, 0.0], [0.0, 0.0, 22.672]], "at_a_height_of_-1.04_ang": ["He 0.000 0.000 0.000", "C 1.300 0.750 -0.797", "C 1.300 0.751 0.797", "C 0.000 -1.501 -0.797", "C -1.299 0.750 -0.797", "C 0.000 -1.501 0.797", "C -1.300 0.751 0.797", "C -1.273 -0.735 -1.308", "C 1.274 -0.735 -1.308", "C 0.000 1.471 -1.308", "C -1.274 -0.735 1.312", "C 1.274 -0.735 1.312", "C 0.000 1.471 1.312"], "at_the_reference": ["He 0.000 0.000 0.000", "C 1.305 0.753 -0.535", "C 0.000 -1.507 -0.536", "C -1.305 0.753 -0.536", "C 0.000 0.000 1.600", "C 1.288 0.743 1.052", "C 0.000 -1.487 1.052", "C -1.288 0.743 1.052", "C -1.287 -0.743 -1.055", "C 0.000 1.486 -1.054", "C 1.287 -0.743 -1.055"]}, "run_times": ["r²SCAN relaxation of the perfect crystal, in VASP (2 atoms): 87 s on 16 vCPUs (AMD EPYC).", "r²SCAN relaxation of a fault, with single points of it and of the perfect crystal, in VASP (22 atoms): 213 s on 32 vCPUs (AMD EPYC).", "a search of a guest's sites and forms on the learned potential PET-MAD (264 atoms): 420 s on 16 vCPUs (AMD EPYC).", "r²SCAN runs of the wide cell without a guest, in VASP, 2 runs (264 atoms): 965 to 15,160 s each on 32 vCPUs (AMD EPYC).", "r²SCAN relaxation and single point of a guest at one site, in VASP, 6 runs (265 atoms): 4,486 to 15,224 s each on 32 vCPUs (AMD EPYC, Intel Xeon).", "HSE06 single points on r²SCAN's structures, in VASP, 2 runs (265 atoms): 1,414 to 1,508 s each on 32 vCPUs (AMD EPYC, Intel Xeon).", "PBEsol search for the perfect crystal's volume, in VASP (2 atoms): 15 s on 16 vCPUs (AMD EPYC).", "PBEsol single points on r²SCAN's structures, in VASP, 2 runs (265 atoms): 489 to 546 s each on 32 vCPUs (AMD EPYC, Intel Xeon)."]}